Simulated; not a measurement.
{"subject": "A substitution in water: the Al–O bond of O=C1[O][Al+:1](<-[OH2])(<-[OH2])(<-[OH2])(<-[OH2:2])[O]C1=O, attacked in water by water, with 3 further water molecules", "context": "The etchant is met in rinses and every aqueous bath. Clusters and etchants are crossed systematically, so this needn't be a workable etch, and one step's rate isn't a film's etch rate.", "cluster_smiles": "O=C1[O][Al+:1](<-[OH2])(<-[OH2])(<-[OH2])(<-[OH2:2])[O]C1=O", "etchant_smiles": "[OH2:3]", "numbered_atoms": "1 is the centre, 2 leaves it, and 3 or an atom like it attacks. Protons on N, O, S and halogens are free to move, so the names are of the starting forms.", "total_charge": 1, "method": {"search": "A learned potential (OrbMol-v2), with a correction for the solvent that we fitted to DFT, searched at random for the complexes, intermediates and saddles, with protons passing directly or by way of the other molecules. It kept only paths on which the named etchant breaks the named bond, though a water may bind the centre too, and which leave the cluster's other bonds whole. So an attack by another of the molecules, on another bond or on a capping group may be faster. Most of that search ran on a quicker network that we taught to copy the potential, which then refined the lowest. A second search tried more of the waters on each metal, and other ways of sharing them and their protons, at the minima and saddles of the likelier paths, and a third did so again at those that then seemed to decide the barrier. DFT converged those that seemed clearly lower, and ωB97M-V chose among them. B3LYP-D4 binds each of a metal's ligands about 10 kJ/mol more weakly than ωB97M-V. That, and its liking for H₃O⁺, were then allowed for in choosing those forms, the paths and the side wells. All structures are closed shells, so no path by way of radicals, or of the solid's own electrons and holes, was searched.", "structures_and_vibrations": "B3LYP-D4 in PySCF, in a C-PCM continuum of water with SMD's radii (but at least 2 Å for metals), then converged the lowest candidates, followed each saddle downhill to both its ends by relaxations in short steps, and gave the vibrations, by differences of its forces. Its basis is def2-SVP on H to F, and def2-TZVP on heavier atoms without the main groups' f functions, with diffuse functions on N, chalcogens and halogens. Every structure, vibration and energy here is from DFT or beyond. ", "energies": "Final energies are single points by PySCF, in the def2-TZVPD basis with density fitting, in SMD's continuum of water at 25 °C, with SMD18's radii for Br and I and at least 2 Å for each metal. Elements past Kr have def2's scalar-relativistic core potentials, and there is no other relativity, no spin–orbit coupling and no counterpoise correction. The second continuum is C-PCM, with 1.2 times the van der Waals radii (1.32 Å for H, and at least 2.4 Å for metals) and no surface tensions. The values in a vacuum are on the same structures. There most ions with two or more negative charges don't bind their last electrons, which only the basis holds in. CCSD(T) is a composite estimate of its basis limit in a vacuum, with ωB97M-V's solvation energy added: Hartree–Fock in quadruple zeta, MP2's correlation extrapolated from triple and quadruple zeta (both by PySCF), and Psi4's DLPNO-CCSD(T) less its local MP2 in triple zeta, with its normal cut-offs, but for a tight one on pairs and looser ones on triples. The bases are jun-cc-pV(n+d)Z for H, B to F and Al to Cl, cc-pwCVnZ for the d block, and aug-cc-pwCVnZ less its highest diffuse shell for the heavier p block, with core potentials from Cu on. The d block's outer cores and the heavier p block's d shells are correlated, and other cores are frozen. On 14 small reactions of ours, the local approximation was 0.014 eV (0.6% of their mean size) from canonical CCSD(T) on average, and at most 0.04 eV (3%), and bound every complex a little too weakly.", "charges_and_bond_orders": "Charges, Wiberg's bond orders (both in intrinsic atomic orbitals) and frontier levels are ωB97M-V's in SMD. Atoms are numbered by their lines in that point's own structure, and angles are in degrees.", "free_energies": "A free energy adds to each method's energy the zero-point and thermal terms of a rigid rotor and harmonic oscillator, with Grimme's free-rotor entropy for soft modes, at 1 mol/L. Each state is the lowest arrangement that was found for it, with no symmetry number or entropy of conformers, so values are for one bond. Changes of conformer and of hydrogen bonds, the moves of protons away from an intermediate's centre or within the reactants' and products' complexes, and a metal's uptake of water are all taken to be fast.", "barriers_and_rates": "The barrier is the largest rise in free energy along the path, from the separate reactants, their complex, or any intermediate that is reached before that rise's top. B3LYP-D4, with estimated thermal terms, judges which minima off the path are so reached. But where such a minimum seemed deep enough to raise the barrier, and its way in lay within about 30 kJ/mol of that top, ωB97M-V at 25 °C settles it for all methods. Every method's barrier is along the path that is lowest by ωB97M-V, which needn't be its own lowest. Rates are Eyring's, with no tunnelling or recrossing. The continuum is that of pure water at 25 °C at every temperature, which is a rough stand-in for a hot or concentrated bath, and its own entropy is counted in the energy. Bringing molecules together costs a gas's entropy here, so a barrier from the separate reactants probably grows too fast with temperature, by roughly 15 kJ/mol in 100 K, and these rates give no reliable activation energy."}, "known_errors": "These calculations missed their check against measurements, in every method. On 31 measured rates of molecules in water, ωB97M-V's barriers are 13 kJ/mol (17%) off on average, which is over a hundredfold in rate. It orders 49 of 53 clearly different pairs of molecules' rates rightly, but its differences are about as far off as the measured ones are large. Against 19 etch rates of Si, Ge and their compounds, each taken as one site's barrier, it's 27 kJ/mol (30%) off, and orders only 16 of 21 clear pairs rightly, so it doesn't predict selectivities. Its 22 activation energies are 30 kJ/mol (51%) too low on average. No molecule tested an oxidation, fluoride's attack on Si, or any bond of Si or Ge but Si–O, and nothing tested HfO₂, ZrO₂, a low-k film or any III–V compound but AlN. For metals, ωB97M-V's barriers are 15 kJ/mol (29%) too low on average for eight exchanges on dissolved Al and Ga. Against nine etch rates of metals' oxides they are 44 (54%) too low, and order only 8 of 14 clear pairs rightly. In our own tests, three new searches in place of the one, with an earlier and less thorough way of following them up, moved 102 barriers by 4 kJ/mol (6%) on average, 13 of them by over 10, and by at most 26. Converging and vibrating the structures again in a triple-zeta basis on every atom moved 21 smaller cases' barriers by 1.2 kJ/mol (1.4%) on average, and by at most 4. The forces leave out the grid's response. Adding it, on a finer grid, moved 34 structures' free energies by 0.3 kJ/mol on average (0.4% of a typical barrier), and by at most 3.", "separate_reactants": {"about": "The zero of every level is the cluster alone at 1 mol/L, and the etchant together with its waters at 13.8 mol/L, which is pure water's 55.3 shared among such clusters, each in the continuum. Its metal has taken up no more water there, so the other levels include any that it then binds.", "cluster": {"centre": "Al4", "centre's_charge": 1.53, "centre's_neighbours": [{"atoms": "Al4–O8", "group": "OH₂, which leaves", "length_ang": 1.908, "bond_order": 0.36, "charge": -0.69, "hydrogen_bonds_accepted": 0}, {"atoms": "Al4–O3", "group": "O(C)", "length_ang": 1.867, "bond_order": 0.42, "charge": -0.67, "hydrogen_bonds_accepted": 0, "angle_from_the_leaving_atom": 90}, {"atoms": "Al4–O5", "group": "OH₂", "length_ang": 1.942, "bond_order": 0.35, "charge": -0.69, "hydrogen_bonds_accepted": 0, "angle_from_the_leaving_atom": 90}, {"atoms": "Al4–O6", "group": "OH₂", "length_ang": 1.943, "bond_order": 0.35, "charge": -0.69, "hydrogen_bonds_accepted": 0, "angle_from_the_leaving_atom": 88}, {"atoms": "Al4–O7", "group": "OH₂", "length_ang": 1.916, "bond_order": 0.36, "charge": -0.69, "hydrogen_bonds_accepted": 0, "angle_from_the_leaving_atom": 90}, {"atoms": "Al4–O9", "group": "O(C)", "length_ang": 1.859, "bond_order": 0.42, "charge": -0.68, "hydrogen_bonds_accepted": 0, "angle_from_the_leaving_atom": 176}], "highest_filled_eV": -10.203, "lowest_empty_eV": 0.404}, "etchant_with_its_waters": {"molecules": "4 H₂O", "highest_filled_eV": -11.552}}, "mechanism": "exchange of water, in which the metal's uptake of water isn't counted as a step of its own", "lowest_path_found": [{"point": "the reactants' complex", "molecules": "AlC₂H₈O₈⁺ + 4 H₂O", "free_energy_at_25_C_kJ_per_mol": {"ωB97M-V": -16.8, "PBE0-D3(BJ)": -23.6, "r²SCAN-D4": -26.0, "LC-ωPBE-D3(BJ)": -14.4, "CCSD(T)": -10.7, "ωB97M-V in C-PCM": -24.5}, "energy_without_thermal_terms_by_ωB97M-V_kJ_per_mol": -78.6, "centre": "Al4", "centre's_charge": 1.49, "centre's_neighbours": [{"atoms": "Al4–O8", "group": "OH₂, which leaves", "length_ang": 1.923, "bond_order": 0.37, "charge": -0.71, "hydrogen_bonds_accepted": 0}, {"atoms": "Al4–O3", "group": "O(C)", "length_ang": 1.877, "bond_order": 0.41, "charge": -0.67, "hydrogen_bonds_accepted": 0, "angle_from_the_leaving_atom": 92}, {"atoms": "Al4–O5", "group": "OH₂", "length_ang": 1.898, "bond_order": 0.39, "charge": -0.73, "hydrogen_bonds_accepted": 0, "angle_from_the_leaving_atom": 91}, {"atoms": "Al4–O6", "group": "OH₂", "length_ang": 1.961, "bond_order": 0.34, "charge": -0.69, "hydrogen_bonds_accepted": 0, "angle_from_the_leaving_atom": 177}, {"atoms": "Al4–O7", "group": "OH₂", "length_ang": 1.896, "bond_order": 0.39, "charge": -0.73, "hydrogen_bonds_accepted": 0, "angle_from_the_leaving_atom": 88}, {"atoms": "Al4–O9", "group": "O(C)", "length_ang": 1.905, "bond_order": 0.39, "charge": -0.66, "hydrogen_bonds_accepted": 1, "angle_from_the_leaving_atom": 93}]}, {"point": "saddle 1", "what": "Between the two ends of its descents, Al4–O8 breaks.", "unstable_mode_per_cm": "94i", "that_mode_mostly_changes": ["Al4–O8"], "free_energy_at_25_C_kJ_per_mol": {"ωB97M-V": 21.0, "PBE0-D3(BJ)": 8.7, "r²SCAN-D4": 10.2, "LC-ωPBE-D3(BJ)": 19.8, "CCSD(T)": 26.5, "ωB97M-V in C-PCM": 12.4}, "energy_without_thermal_terms_by_ωB97M-V_kJ_per_mol": -27.1, "centre": "Al4", "centre's_charge": 1.55, "centre's_neighbours": [{"atoms": "Al4–O8", "group": "OH₂, which leaves", "length_ang": 3.113, "bond_order": 0.07, "charge": -0.74, "hydrogen_bonds_accepted": 1}, {"atoms": "Al4–O3", "group": "O(C)", "length_ang": 1.861, "bond_order": 0.43, "charge": -0.68, "hydrogen_bonds_accepted": 0, "angle_from_the_leaving_atom": 80}, {"atoms": "Al4–O5", "group": "OH₂", "length_ang": 1.857, "bond_order": 0.42, "charge": -0.75, "hydrogen_bonds_accepted": 0, "angle_from_the_leaving_atom": 88}, {"atoms": "Al4–O6", "group": "OH₂", "length_ang": 1.862, "bond_order": 0.41, "charge": -0.71, "hydrogen_bonds_accepted": 0, "angle_from_the_leaving_atom": 71}, {"atoms": "Al4–O7", "group": "OH₂", "length_ang": 1.832, "bond_order": 0.44, "charge": -0.73, "hydrogen_bonds_accepted": 0, "angle_from_the_leaving_atom": 176}, {"atoms": "Al4–O9", "group": "O(C)", "length_ang": 1.851, "bond_order": 0.44, "charge": -0.68, "hydrogen_bonds_accepted": 0, "angle_from_the_leaving_atom": 74}]}, {"point": "the products' complex", "molecules": "AlC₂H₈O₈⁺ + 4 H₂O", "free_energy_at_25_C_kJ_per_mol": {"ωB97M-V": -20.8, "PBE0-D3(BJ)": -27.5, "r²SCAN-D4": -29.6, "LC-ωPBE-D3(BJ)": -20.0, "CCSD(T)": -15.0, "ωB97M-V in C-PCM": -30.4}, "energy_without_thermal_terms_by_ωB97M-V_kJ_per_mol": -77.9, "centre": "Al4", "centre's_charge": 1.49, "centre's_neighbours": [{"atoms": "Al4–O8", "group": "OH₂, which leaves", "length_ang": 3.887, "bond_order": 0, "charge": -0.76, "hydrogen_bonds_accepted": 1}, {"atoms": "Al4–O3", "group": "O(C)", "length_ang": 1.902, "bond_order": 0.39, "charge": -0.66, "hydrogen_bonds_accepted": 1}, {"atoms": "Al4–O5", "group": "OH₂", "length_ang": 1.912, "bond_order": 0.37, "charge": -0.71, "hydrogen_bonds_accepted": 0}, {"atoms": "Al4–O6", "group": "OH₂", "length_ang": 1.928, "bond_order": 0.36, "charge": -0.71, "hydrogen_bonds_accepted": 0}, {"atoms": "Al4–O7", "group": "OH₂", "length_ang": 1.926, "bond_order": 0.38, "charge": -0.72, "hydrogen_bonds_accepted": 0}, {"atoms": "Al4–O9", "group": "O(C)", "length_ang": 1.879, "bond_order": 0.41, "charge": -0.67, "hydrogen_bonds_accepted": 0}, {"atoms": "Al4–O12", "group": "OH₂", "length_ang": 1.902, "bond_order": 0.38, "charge": -0.72, "hydrogen_bonds_accepted": 0}]}], "barrier": {"at_25_C_kJ_per_mol": {"ωB97M-V": 37.8, "PBE0-D3(BJ)": 32.4, "r²SCAN-D4": 36.3, "LC-ωPBE-D3(BJ)": 34.2, "CCSD(T)": 37.3, "ωB97M-V in C-PCM": 36.9}, "range_over_the_methods_kJ_per_mol": 5.4, "that_range_as_percent_of_ωB97M-V's_barrier": 14, "by_ωB97M-V_it_runs": "from the reactants' complex to saddle 1", "its_parts_by_ωB97M-V_kJ_per_mol": {"energy_in_a_vacuum": 37.2, "the_continuum": 14.2, "zero_point_energy": -9.4, "thermal_enthalpy": 2.0, "minus_T_times_entropy": -6.2}, "the_same_rise_by_the_structures'_B3LYP-D4_kJ_per_mol": 32.5}, "rates": [{"celsius": 25, "barrier_by_ωB97M-V_kJ_per_mol": 37.8, "log10_of_the_rate_per_second_in_pure_water": {"ωB97M-V": 6.2, "PBE0-D3(BJ)": 7.1, "r²SCAN-D4": 6.4, "LC-ωPBE-D3(BJ)": 6.8, "CCSD(T)": 6.3, "ωB97M-V in C-PCM": 6.3}}, {"celsius": 80, "barrier_by_ωB97M-V_kJ_per_mol": 37.2, "log10_of_the_rate_per_second_in_pure_water": {"ωB97M-V": 7.4, "PBE0-D3(BJ)": 8.2, "r²SCAN-D4": 7.6, "LC-ωPBE-D3(BJ)": 7.9, "CCSD(T)": 7.4, "ωB97M-V in C-PCM": 7.5}}, {"celsius": 160, "barrier_by_ωB97M-V_kJ_per_mol": 44.7, "log10_of_the_rate_per_second_in_pure_water": {"ωB97M-V": 7.6, "PBE0-D3(BJ)": 9.1, "r²SCAN-D4": 8.7, "LC-ωPBE-D3(BJ)": 7.7, "CCSD(T)": 6.9, "ωB97M-V in C-PCM": 8.6}}], "starts_in_the_search": 9787, "series": ["O=C1[O][Al+:1](<-[OH2])(<-[OH2])(<-[OH2])(<-[OH2:2])[O]C1=O with each etchant"], "structures_ang": {"the separate cluster": ["O 0.625 -0.375 -3.501", "C 0.568 -0.330 -2.280", "O -0.407 0.148 -1.577", "Al -0.156 0.054 0.271", "O 0.652 1.815 0.398", "O -1.009 -1.684 0.440", "O 0.083 -0.039 2.170", "O -1.875 0.841 0.530", "O 1.481 -0.734 -0.121", "C 1.731 -0.873 -1.386", "O 2.740 -1.363 -1.871", "H 0.132 2.601 0.156", "H 1.550 1.947 0.047", "H -1.956 -1.770 0.235", "H -0.562 -2.462 0.066", "H 0.742 0.524 2.611", "H 0.077 -0.900 2.622", "H -2.297 1.349 -0.184", "H -2.121 1.253 1.375"], "the reactants' complex": ["O 3.145 1.898 -2.867", "C 2.184 1.551 -2.193", "O 1.580 0.410 -2.253", "Al 0.131 0.178 -1.083", "O -1.363 0.144 0.087", "O -1.077 0.881 -2.459", "O -0.192 -1.578 -1.721", "O 1.247 -0.602 0.274", "O 0.542 1.955 -0.532", "C 1.549 2.501 -1.127", "O 1.995 3.622 -0.917", "O -1.434 -1.866 1.837", "O -0.852 2.143 1.814", "O -0.449 -3.542 -0.072", "O 0.462 -0.094 2.738", "H -1.498 -0.671 0.650", "H -1.397 0.901 0.728", "H -2.011 0.610 -2.457", "H -0.783 0.887 -3.386", "H -0.263 -2.373 -1.085", "H -0.834 -1.711 -2.436", "H 1.045 -0.412 1.240", "H 2.209 -0.552 0.156", "H -0.794 -1.381 2.406", "H -2.216 -2.042 2.383", "H -1.384 2.884 2.141", "H -0.276 2.495 1.102", "H 0.398 -3.939 0.185", "H -0.773 -3.062 0.728", "H 1.081 -0.021 3.481", "H 0.030 0.786 2.638"], "saddle 1": ["O 0.985 3.980 -0.461", "C 0.622 2.814 -0.499", "O 1.368 1.773 -0.305", "Al 0.495 0.133 -0.405", "O -0.515 -1.406 -0.163", "O 1.640 -0.453 0.941", "O 1.232 -0.422 -1.987", "O -0.576 1.137 2.340", "O -1.018 1.128 -0.784", "C -0.856 2.416 -0.802", "O -1.721 3.248 -1.022", "O -0.052 -1.927 -3.559", "O -1.402 -1.440 2.261", "O -2.341 -1.972 -2.022", "O 2.209 1.294 2.782", "H -0.887 -1.530 0.776", "H -1.245 -1.606 -0.814", "H 1.535 -1.329 1.345", "H 1.956 0.191 1.654", "H 1.761 0.205 -2.508", "H 0.736 -1.061 -2.640", "H -1.143 1.848 2.673", "H 0.325 1.337 2.664", "H -0.925 -2.037 -3.112", "H 0.323 -2.819 -3.626", "H -1.112 -0.511 2.453", "H -0.910 -2.003 2.878", "H -2.851 -2.790 -1.908", "H -2.997 -1.279 -2.202", "H 2.695 2.073 2.465", "H 2.669 1.006 3.587"], "the products' complex": ["O 0.248 -1.338 -3.396", "C 0.116 -0.710 -2.353", "O 0.016 -1.212 -1.167", "Al -0.180 0.056 0.237", "O -0.177 -1.357 1.526", "O 1.733 0.160 0.444", "O -2.103 -0.031 0.180", "O -3.202 -2.388 0.311", "O -0.119 1.324 -1.147", "C 0.047 0.851 -2.338", "O 0.143 1.506 -3.369", "O -0.355 1.368 1.603", "O 1.225 3.413 1.461", "O 2.865 2.354 -0.525", "O -0.693 -3.534 0.134", "H -0.684 -1.235 2.345", "H -0.358 -2.281 1.186", "H 2.114 -0.030 1.316", "H 2.213 0.954 0.070", "H -2.546 0.510 -0.493", "H -2.564 -0.934 0.198", "H -3.789 -2.597 -0.433", "H -2.427 -2.986 0.209", "H 0.263 2.177 1.591", "H -1.252 1.686 1.793", "H 1.741 3.576 2.266", "H 1.884 3.159 0.774", "H 3.832 2.444 -0.518", "H 2.591 2.544 -1.438", "H -0.257 -4.399 0.164", "H -0.324 -3.049 -0.633"]}, "run_times": ["search by a learned potential (OrbMol-v2) plus a model of solvation (31 atoms): 780 s on 32 vCPUs (AMD EPYC).", "convergence of saddles, with the descents to their ends, by B3LYP-D4 in C-PCM water, in PySCF (31 atoms): 1,083 s on 16 vCPUs (AMD EPYC).", "relaxation of the lowest candidates by B3LYP-D4 in C-PCM water, in PySCF, 2 runs (31 atoms): 590 to 821 s each on 16 vCPUs (AMD EPYC).", "search by a learned potential (OrbMol-v2) plus a model of solvation, 5 runs (12 to 31 atoms): 147 to 985 s each on 16 vCPUs (AMD EPYC).", "vibrations by B3LYP-D4 in C-PCM water, in PySCF, 3 runs (31 atoms): 858 to 1,351 s each on 32 vCPUs (AMD EPYC).", "def2-TZVPD single points in PySCF, in four functionals in SMD water, and in ωB97M-V also in C-PCM and a vacuum, 3 runs (31 atoms): 788 to 1,246 s each on 8 vCPUs (AMD EPYC).", "relaxation of the lowest candidates by B3LYP-D4 in C-PCM water, in PySCF (19 atoms): 269 s on 8 vCPUs (AMD EPYC).", "vibrations by B3LYP-D4 in C-PCM water, in PySCF (19 atoms): 334 s on 16 vCPUs (AMD EPYC).", "relaxation of the lowest candidates by B3LYP-D4 in C-PCM water, in PySCF (12 atoms): 133 s on 4 vCPUs (AMD EPYC).", "vibrations by B3LYP-D4 in C-PCM water, in PySCF (12 atoms): 235 s on 4 vCPUs (Intel Xeon).", "def2-TZVPD single points in PySCF, in four functionals in SMD water, and in ωB97M-V also in C-PCM and a vacuum, 2 runs (12 to 19 atoms): 81 to 1,158 s each on 4 vCPUs (AMD EPYC)."]}